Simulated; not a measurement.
{"title": "Diffusion of P through NbAl₃, as an interstitial", "series": ["Light impurities in NbAl₃, between the sites", "P in intermetallic compounds, between the sites"], "method": "Plane-wave PAW DFT in VASP 6.6.1, in a neutral periodic cell of the ideal crystal, of fixed size, with no spin–orbit coupling. The supercells have no spin, though PBEsol tested the guest's main structures for a moment. The learned potentials PET-OMat-S 1.0 and PET-MAD-S 1.6 proposed structures and shaped the optimiser's steps, and give none of the values. r²SCAN relaxed them with quicker settings: a coarse 2×2×2 k-mesh, a smearing of 0.2 eV, a cutoff of 400 eV, and softer PAW datasets, some with fewer semicore shells. Those also gave the guest's force constants, by central differences with the host held still. Its final energies are single points at 500 eV, with the recommended or harder datasets, on a 5×5×4 mesh in the coarse mesh's density (Harris's energy), extrapolated from a smearing of 0.1 eV to none. For those each structure was given any symmetry that it had within 0.1 Å, and stretched to those datasets' lattice, which was relaxed at 800 eV. r²SCAN+rVV10, PBEsol and RPBE gave single points at those structures on the coarse mesh, stretched to each one's own lattice (for r²SCAN+rVV10 only to first order, by the pressure), and take r²SCAN's correction for the mesh and its force constants. Each relaxed its own gases and elements.", "search": "Between them the potentials found 21 forms and tried 121 paths. r²SCAN's runs on those that could matter numbered 28 for single points, 5 for relaxations and 9 for searches for saddles. Each new saddle that converged was followed down to its ends. Twenty random cases were searched again, harder and from another seed but with the same potentials. They gave no path that was over 0.02 eV (1%) lower. The guest may push out a host atom that stays near, but the crystal has no other defect. In a real film, grain boundaries are often much faster than the lattice.", "definitions": "A migration barrier is the highest saddle of the lowest path found on which the guest can travel without end in those directions, over its lowest form. Directions are on the conventional cell's three axes. The diffusivity is a lone interstitial's, from harmonic transition-state theory for each hop found, summed over the crystal's network of them. It counts only the guest's own vibrations, and leaves out the host's, tunnelling, recrossing, expansion, melting and changes of phase. The theory fails where a barrier is under a few kT, and an error of 0.1 eV is 0.75 decades at 400 °C. The activation energy and D₀ are those of the tangent to ln D against 1/kT. The permeability is the interstitials' steady flux times a film's thickness, with 1 bar of each named gas on one side and no guest on the other. It assumes a dilute solution, surfaces in equilibrium with the gases, and that no compound of the guest forms, so under a reactive gas it's only a coefficient, to be scaled down to the guest's real activity. A relaxation volume is the defect's swelling of the crystal at a fixed shape: the rise in the cell's pressure times its volume, over the bulk modulus for an even scaling of the perfect crystal. A free crystal's can differ much where the crystal is anisotropic or its atoms shift under pressure, and a small one even in sign. The strain energy is roughly what the even swelling would release, and hasn't been taken off.", "known_errors": "We found no sound measurement for this sort of guest and host, so these values are unchecked. In tests, a still finer mesh moved barriers by up to 0.04 eV (3%) in eight cases, harder datasets at 600 eV by up to 0.01 eV (1%) in six, and a self-consistent density by as much in five. The fine mesh's own correction can be 0.2 eV (about 10%), so the path that the coarse one chose may not be quite the lowest. The cell's size wasn't tested. Relaxation volumes come from the coarse mesh, and were up to 12% off for five interstitials, and probably about 20% for copper's vacancy, though one doubtful test gave 50%. A hop that seemed to lie well under the highest had only one single point, which can miss its top.", "host": {"name": "NbAl₃", "structure": "TiAl₃ type", "space_group": "I4/mmm (139)", "r²SCAN lattice constants, Å": [3.831, 3.831, 8.57], "r²SCAN bulk modulus, under a uniform stretch with no relaxation, GPa": 137, "supercell": "108 sites, about 12 Å or more from their images", "formation energy, eV per atom": {"r²SCAN": -0.48, "r²SCAN+rVV10": -0.48, "PBEsol": -0.42, "RPBE": -0.42}, "r²SCAN mean Bader charges, e": {"Nb": -0.7, "Al": 0.23}}, "traps": "In r²SCAN, the Al vacancy binds this guest by 5.85 eV. In r²SCAN, the Nb vacancy binds this guest by 3.72 eV. With vacancies in equilibrium, r²SCAN has at most about 10^-25 of the guests as interstitials at 400 °C. So a measured diffusivity would be that much lower, unless the guest moves faster with vacancies, which wasn't calculated. Such traps lower the effective diffusivity, but not the steady permeation by interstitials.", "values": {"migration barrier within the (0 0 1) plane, eV": {"static": {"r²SCAN": 0.7, "r²SCAN+rVV10": 0.71, "PBEsol": 0.64, "RPBE": 0.59}, "with zero-point energies": {"r²SCAN": 0.68, "r²SCAN+rVV10": 0.68, "PBEsol": 0.61, "RPBE": 0.57}}, "migration barrier in all three dimensions, eV": {"static": {"r²SCAN": 0.86, "r²SCAN+rVV10": 0.87, "PBEsol": 0.84, "RPBE": 0.81}, "with zero-point energies": {"r²SCAN": 0.84, "r²SCAN+rVV10": 0.85, "PBEsol": 0.82, "RPBE": 0.79}}, "agreement": "r²SCAN, r²SCAN+rVV10, PBEsol and RPBE put the lowest static barrier from 0.59 to 0.71 eV, a spread of 17% of r²SCAN's value.", "diffusivity in the fastest direction": {"direction, in r²SCAN at 400 °C": "within the (0 0 1) plane", "log₁₀ D, with D in m²/s": {"100 °C": {"r²SCAN": -16.0, "r²SCAN+rVV10": -16.1, "PBEsol": -15.2, "RPBE": -14.6}, "400 °C": {"r²SCAN": -11.8, "r²SCAN+rVV10": -11.8, "PBEsol": -11.3, "RPBE": -11.0}, "800 °C": {"r²SCAN": -9.8, "r²SCAN+rVV10": -9.8, "PBEsol": -9.5, "RPBE": -9.3}}, "activation energy at 400 °C, eV": {"r²SCAN": 0.72, "r²SCAN+rVV10": 0.73, "PBEsol": 0.65, "RPBE": 0.6}, "log₁₀ D₀ at 400 °C, with D₀ in m²/s": {"r²SCAN": -6.4, "r²SCAN+rVV10": -6.4, "PBEsol": -6.5, "RPBE": -6.5}}, "diffusivity in the slowest direction": {"direction, in r²SCAN at 400 °C": "along [0 0 1]", "log₁₀ D, with D in m²/s": {"100 °C": {"r²SCAN": -17.0, "r²SCAN+rVV10": -17.1, "PBEsol": -16.8, "RPBE": -16.4}, "400 °C": {"r²SCAN": -12.0, "r²SCAN+rVV10": -12.1, "PBEsol": -11.8, "RPBE": -11.6}, "800 °C": {"r²SCAN": -9.8, "r²SCAN+rVV10": -9.8, "PBEsol": -9.6, "RPBE": -9.4}}, "activation energy at 400 °C, eV": {"r²SCAN": 0.81, "r²SCAN+rVV10": 0.82, "PBEsol": 0.81, "RPBE": 0.79}, "log₁₀ D₀ at 400 °C, with D₀ in m²/s": {"r²SCAN": -5.9, "r²SCAN+rVV10": -5.9, "PBEsol": -5.7, "RPBE": -5.7}}, "log₁₀ of the permeability in the fastest direction, in atoms m⁻¹ s⁻¹": {"under P₂": {"100 °C": {"r²SCAN": -35.3, "r²SCAN+rVV10": -33.2, "PBEsol": -28.2, "RPBE": -34.2}, "400 °C": {"r²SCAN": -11.7, "r²SCAN+rVV10": -10.5, "PBEsol": -7.7, "RPBE": -11.1}, "800 °C": {"r²SCAN": -0.6, "r²SCAN+rVV10": 0.2, "PBEsol": 1.8, "RPBE": -0.3}}, "under PH₃ and H₂": {"100 °C": {"r²SCAN": -41.7, "r²SCAN+rVV10": -39.6, "PBEsol": -35.9, "RPBE": -38.4}, "400 °C": {"r²SCAN": -12.7, "r²SCAN+rVV10": -11.6, "PBEsol": -9.6, "RPBE": -11.0}, "800 °C": {"r²SCAN": 0.9, "r²SCAN+rVV10": 1.6, "PBEsol": 2.8, "RPBE": 1.9}}}}, "the lowest form, in r²SCAN": {"form": "The guest lies 1.24 Å from the nearest site, which is one of Al. Site with no atom of its own within 0.7 Å: Al (1.2 Å from the guest). An atom of Al (2.1 Å from the guest) lies off the sites, or shares one.", "guest's nearest atoms' distances, Å": {"Al": [2.15, 2.32, 2.33, 2.33, 2.74], "Nb": [2.6, 2.73, 2.73]}, "guest's Bader charge, e": -2.62, "guest's Bader volume, Å³": 22.4, "quanta of the guest's vibrations, meV": [41, 44, 52], "relaxation volume, Å³": 19.8, "strain energy of the fixed cell, eV": 0.1, "atoms around the guest (x y z from it, Å)": "Al -2.12 0.00 0.33; Al 0.91 0.00 -2.13; Al 0.88 2.12 0.41; Al 0.88 -2.12 0.41; Nb 0.74 0.00 2.49; Nb -1.16 1.83 -1.66; Nb -1.16 -1.83 -1.66; Al 2.71 0.00 0.35; Al -1.23 1.91 2.54; Al -1.23 -1.91 2.54"}, "the highest saddle for travel within the (0 0 1) plane, in r²SCAN": {"on a hop in which": "the guest moves 2.17 Å and an atom of Al moves 1.13 Å", "form": "The guest lies 0.8 Å from the nearest site, which is one of Al. Sites with no atom of their own within 0.7 Å: Al (0.8 Å from the guest), Al (3.7 Å from the guest). An atom of Al (2.2 Å from the guest) lies off the sites, or shares one. An atom of Al (4.4 Å from the guest) lies off the sites, or shares one.", "guest's nearest atoms' distances, Å": {"Al": [2.16, 2.54, 2.54, 2.56, 2.56], "Nb": [2.31, 2.7]}, "guest's Bader charge, e": -2.19, "guest's Bader volume, Å³": 21.9, "quanta of the guest's vibrations across the path, meV": [28, 59], "relaxation volume, Å³": 22.2, "strain energy of the fixed cell, eV": 0.12, "atoms around the guest (x y z from it, Å)": "Al 1.66 0.00 -1.39; Nb -1.70 0.00 1.57; Al 0.36 -1.95 1.60; Al 0.36 1.95 1.60; Al -1.53 -1.93 -0.69; Al -1.53 1.93 -0.69; Nb 2.30 0.00 1.41; Al -1.48 0.00 -2.88; Al 2.42 -2.19 -0.67; Al 2.42 2.19 -0.67"}, "the highest saddle for travel in all three dimensions, in r²SCAN": {"on a hop in which": "the guest moves 1.83 Å and an atom of Al moves 1.35 Å", "form": "The guest lies 1.13 Å from the nearest site, which is one of Al. Site with no atom of its own within 0.7 Å: Al (1.1 Å from the guest). An atom of Al (2.1 Å from the guest) lies off the sites, or shares one.", "guest's nearest atoms' distances, Å": {"Al": [2.12, 2.29, 2.3, 2.55], "Nb": [2.52, 2.74]}, "guest's Bader charge, e": -2.54, "guest's Bader volume, Å³": 22.2, "quanta of the guest's vibrations across the path, meV": [39, 58], "relaxation volume, Å³": 21.3, "strain energy of the fixed cell, eV": 0.11, "atoms around the guest (x y z from it, Å)": "Al -1.33 1.23 1.10; Al 1.09 -1.95 0.51; Al 1.11 0.23 -2.00; Nb -0.92 -1.69 -1.63; Al 1.10 2.25 0.48; Nb 0.87 0.25 2.58; Nb -0.94 2.08 -1.56; Al 2.87 0.20 0.45; Al -2.85 -1.62 0.55; Al -1.02 -1.67 2.69; Al -2.92 0.24 -1.59"}, "path": {"about": "These hops can be repeated without end, with any steps between forms that differ by under 0.35 Å, which are taken to have no barrier and aren't listed. Energies here are r²SCAN's with the quicker settings, which can be 0.1 eV or more off, over form A, which is the lowest. A form with no energy wasn't fully relaxed in DFT, and its shape may be a learned potential's.", "forms": {"A": {"energy, eV": 0.0, "form": "The guest lies 1.24 Å from the nearest site, which is one of Al. Site with no atom of its own within 0.7 Å: Al (1.2 Å from the guest). An atom of Al (2.1 Å from the guest) lies off the sites, or shares one.", "guest's nearest atoms' distances, Å": {"Al": [2.15, 2.32, 2.33, 2.33, 2.74], "Nb": [2.6, 2.73, 2.73]}}, "B": {"energy, eV": 0.31, "form": "The guest lies 0.93 Å from the nearest site, which is one of Al. Site with no atom of its own within 0.7 Å: Al (0.9 Å from the guest). An atom of Al (2.2 Å from the guest) lies off the sites, or shares one.", "guest's nearest atoms' distances, Å": {"Al": [2.22, 2.41, 2.41, 2.41, 2.41], "Nb": [2.75, 2.75, 2.75, 2.75]}}, "C": {"energy, eV": 0.23, "form": "The guest lies 1.43 Å from the nearest site, which is one of Al.", "guest's nearest atoms' distances, Å": {"Al": [2.11, 2.28, 2.28], "Nb": [2.31, 2.31]}}}, "hops": [{"from": "A", "to": "B", "in which": "the guest moves 1.11 Å and an atom of Al moves 0.92 Å", "top, eV": 0.33}, {"from": "B", "to": "A", "in which": "the guest moves 1.11 Å and an atom of Al moves 0.92 Å", "top, eV": 0.33}, {"from": "A", "to": "C", "in which": "the guest moves 2.17 Å and an atom of Al moves 1.13 Å", "top, eV": 0.67}, {"from": "C", "to": "A", "in which": "the guest moves 2.17 Å and an atom of Al moves 1.13 Å", "top, eV": 0.67}]}, "run_times": ["a perfect crystal, relaxed in r²SCAN in VASP, 4 runs (1 to 4 atoms): 50 to 892 s each on 32 vCPUs (AMD EPYC).", "a perfect crystal, relaxed in PBEsol in VASP, 3 runs (1 to 4 atoms): 27 to 309 s each on 32 vCPUs (AMD EPYC).", "a perfect crystal, relaxed in RPBE in VASP, 3 runs (1 to 4 atoms): 27 to 471 s each on 32 vCPUs (AMD EPYC, Intel Xeon).", "a perfect crystal, relaxed in r²SCAN+rVV10 in VASP, 3 runs (1 to 4 atoms): 52 to 593 s each on 32 vCPUs (AMD EPYC).", "a reference gas, relaxed in r²SCAN in VASP, with its vibrations, 3 runs (2 to 4 atoms): 186 to 377 s each on 16 vCPUs (AMD EPYC).", "a reference gas, relaxed in PBEsol in VASP, with its vibrations, 3 runs (2 to 4 atoms): 65 to 195 s each on 16 vCPUs (AMD EPYC, Intel Xeon).", "a reference gas, relaxed in RPBE in VASP, with its vibrations, 3 runs (2 to 4 atoms): 90 to 153 s each on 16 vCPUs (AMD EPYC).", "a reference gas, relaxed in r²SCAN+rVV10 in VASP, with its vibrations, 3 runs (2 to 4 atoms): 446 to 859 s each on 16 vCPUs (AMD EPYC).", "single points in r²SCAN and r²SCAN+rVV10 in VASP, with Bader charges by critic2, and r²SCAN's levels on the fine mesh, 4 runs (108 to 109 atoms): 2,622 to 6,046 s each on 32 vCPUs (AMD EPYC, Intel Xeon).", "a PBEsol single point in VASP, on the coarse mesh, 4 runs (108 to 109 atoms): 289 to 642 s each on 16 vCPUs (AMD EPYC, Intel Xeon).", "a RPBE single point in VASP, on the coarse mesh, 4 runs (108 to 109 atoms): 539 to 787 s each on 16 vCPUs (AMD EPYC).", "a search for forms and paths with the learned potential PET-OMat-S 1.0, which only proposes structures (109 atoms): 544 s on 8 vCPUs (Intel Xeon).", "a search for forms and paths with the learned potential PET-MAD-S 1.6, which only proposes structures (109 atoms): 1,600 s on 8 vCPUs (AMD EPYC).", "the choice of the next runs, with any further paths from the learned potential PET-OMat-S 1.0, 9 runs: 3 to 216 s each on 4 vCPUs (AMD EPYC, Intel Xeon).", "a r²SCAN single point in VASP, to screen a proposed structure, 28 runs (109 atoms): 360 to 1,413 s each on 16 vCPUs (AMD EPYC, Intel Xeon).", "a r²SCAN relaxation in VASP, with the guest's force constants, 5 runs (109 atoms): 1,735 to 3,834 s each on 32 vCPUs (AMD EPYC).", "a r²SCAN search for a saddle in VASP, with the guest's force constants and a descent to its ends, 6 runs (109 atoms): 1,412 to 9,831 s each on 32 vCPUs (AMD EPYC, Intel Xeon).", "a r²SCAN search for a saddle in VASP, from an elastic band, with the guest's force constants and a descent to its ends, 3 runs (109 atoms): 4,069 to 17,843 s each on 32 vCPUs (AMD EPYC, Intel Xeon).", "PBEsol single points in VASP, with and without spin, 2 runs (109 atoms): 1,288 to 1,308 s each on 16 vCPUs (AMD EPYC, Intel Xeon)."]}